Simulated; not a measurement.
{"property": "segregation of a dopant, solute or vacancy to a planar fault", "host": "Al", "host_structure": "fcc", "fault": "top of the slip by 1/6[1 1 -2] on (1 1 1)", "guest": "Fe on a site of Al", "series": ["Guests on sites of Al at the top of the slip by 1/6[1 1 -2] on (1 1 1) in fcc Al"], "definition": "A segregation energy is that of the cell with the guest at a site, less that with it at the reference, 10.4 Å from the fault's middle. A negative one means that the fault binds the guest. The crystal has slipped by 0.62 of the vector, where its energy is highest, so a negative one lowers the barrier to slip.", "method": "r²SCAN, with plane waves and PAW, in a fixed periodic cell of 120 sites, in which the faults lie 23 Å apart and the guest 9.8 Å from its images. The learned potential PET-MAD, which knows no charge, relaxed 15 starts, with the guest or its neighbours pushed off each site. r²SCAN relaxed every atom, from each ideal site, keeping each start's symmetry, with each atomic plane's centre held sideways. The plane waves faded out smoothly about a cutoff of 510 eV, with Gaussian smearing of 0.2 eV, and energies are taken to zero width. It was relaxed on 4×4×2 k-points, and its energy is on 10×10×3. The DFT code's search for lower electronic states ran on each final structure, on the coarser mesh, and included magnetic ones. PBEsol and RPBE repeated the main sites as single points on r²SCAN's structures, at 390 and 390 eV. The structures were scaled by 1.005 for PBEsol and 1.018 for RPBE, which brings the pure host to that functional's own volume. There is no spin–orbit coupling, and no vibration or temperature. Neighbours are listed out to 3.45 Å, or to 1.22 times the nearest one's distance if that is more.", "known_errors": "These segregation energies haven't been checked against measurements. Wider or longer cells, or denser k-meshes, moved the energies of ten substitutional solutes in nonmagnetic elemental metals by 0.005 eV (5%) on average, and at most by 0.02. Larger cells weren't tried in compounds. A search with three times the starts and no symmetry changed one of 13 cases drawn at random, none of them an interstitial, by over 0.01 eV. That was Ni in TiN, by 0.06, which can leave its site in several directions. A metal's expansion is an estimate, corrected by the finer mesh's stress and a guessed stiffness, and can differ by 0.05 Å from its relaxed structure's.", "doubts": ["Some of these results are doubtful; see the notes after them."], "segregation_energy_on_the_site_nearest_the_fault's_middle_eV": {"r2SCAN": 0.05, "PBEsol": 0.134, "RPBE": 0.12}, "agreement": "The methods agree on the sign. They span 0.084, or 83% of their mean size.", "lowest_site_near_the_fault": {"height_ang": -5.82, "segregation_energy_eV": {"r2SCAN": -0.026, "PBEsol": -0.043, "RPBE": -0.033}}, "sites": [{"height_ang": -1.19, "segregation_energy_eV": {"r2SCAN": 0.05, "PBEsol": 0.134, "RPBE": 0.12}, "r2SCAN": {"without_the_guest": {"neighbours_ang": "2 Al at 2.783, 6 Al at 2.825, 3 Al at 2.832, 1 Al at 3.283"}, "neighbours_ang": "4 Al at 2.690, 2 Al at 2.700, 1 Al at 2.753, 2 Al at 2.759, 2 Al at 2.806, 1 Al at 3.370", "move_off_the_site_ang": 0.08, "moment_muB": 2.35, "segregation_on_the_coarser_mesh_eV": 0.051}}, {"height_ang": -3.51, "segregation_energy_eV": {"r2SCAN": 0.045, "PBEsol": 0.083, "RPBE": 0.074}, "r2SCAN": {"without_the_guest": {"neighbours_ang": "9 Al at 2.824, 3 Al at 2.832"}, "neighbours_ang": "4 Al at 2.741, 4 Al at 2.755, 2 Al at 2.763, 2 Al at 2.774", "move_off_the_site_ang": 0.02, "moment_muB": 2.35, "segregation_on_the_coarser_mesh_eV": 0.055}}, {"height_ang": -5.82, "segregation_energy_eV": {"r2SCAN": -0.026, "PBEsol": -0.043, "RPBE": -0.033}, "r2SCAN": {"without_the_guest": {"neighbours_ang": "12 Al at 2.825"}, "neighbours_ang": "3 Al at 2.733, 4 Al at 2.752, 5 Al at 2.756", "move_off_the_site_ang": 0.02, "moment_muB": 2.27, "segregation_on_the_coarser_mesh_eV": -0.036}}, {"height_ang": -8.12, "segregation_energy_eV": {"r2SCAN": -0.02}, "r2SCAN": {"without_the_guest": {"neighbours_ang": "12 Al at 2.826"}, "neighbours_ang": "2 Al at 2.744, 5 Al at 2.750, 5 Al at 2.756", "move_off_the_site_ang": 0.0, "moment_muB": 2.3, "segregation_on_the_coarser_mesh_eV": -0.019}}, {"height_ang": -10.43, "role": "the reference", "stands_at_eV": 0.0, "r2SCAN": {"without_the_guest": {"neighbours_ang": "12 Al at 2.826"}, "neighbours_ang": "2 Al at 2.742, 4 Al at 2.749, 2 Al at 2.753, 4 Al at 2.759", "move_off_the_site_ang": 0.0, "moment_muB": 2.31}}], "change_in_the_fault's_energy_for_each_percent_of_those_sites_mJ_per_m2": {"about": "It's an estimate for dilute guests spread at random, with no segregation. One part sums the energies on the 6 atomic planes of Al nearest the fault, and is uncertain by about 2.8, from the reference alone. The other is from the fault's own stress, as each per cent changes the lattice by −0.152%, taken as alike along all axes.", "r2SCAN": 3.2, "its_parts": {"from_the_sites": 3.2, "from_the_lattice": 0.1}}, "relaxation_volume_at_the_reference_from_the_cell's_pressure_r2SCAN_ang3": -7.3, "clean_fault_r2SCAN": {"energy_mJ_per_m2": 218, "expansion_along_the_normal_ang": 0.09, "volume_for_each_site_ang3": 16.02}, "perfect_crystal_r2SCAN": {"space_group": "Fm-3m (225)", "unstrained_cell_to_which_the_indices_refer": {"a_ang": 3.995, "b_ang": 3.995, "c_ang": 3.995, "alpha": 90.0, "beta": 90.0, "gamma": 90.0}, "bulk_modulus_at_fixed_shape_and_sites_GPa": 92}, "structures_r2SCAN": {"about": "The atoms are those nearest the guest, in Å from it, with z along the fault's normal.", "cell_ang": [[8.475, -4.893, 0.0], [0.0, 9.786, 0.0], [-0.537, 1.321, 23.177]], "at_a_height_of_-1.19_ang": ["Fe 0.000 0.000 0.000", "Al -0.561 1.261 2.309", "Al 1.319 2.343 0.085", "Al 2.688 -0.029 0.085", "Al 0.811 -1.116 2.310", "Al -0.039 1.571 -2.196", "Al 1.340 -0.819 -2.196", "Al -1.425 -0.822 -2.208", "Al -1.380 -2.387 0.075", "Al -2.758 -0.002 0.075", "Al 1.350 -2.460 0.023", "Al -1.456 2.400 0.023", "Al -2.000 -1.155 2.455", "Al 2.274 1.313 2.466", "Al 2.812 1.624 -2.231", "Al -0.039 -3.318 -2.262", "Al -2.894 1.627 -2.261", "Al -0.586 -3.603 2.441", "Al -3.415 1.295 2.440", "Al 3.666 -1.140 2.434", "Al 0.846 3.746 2.435", "Al -0.570 -0.329 4.705", "Al 1.375 0.795 -4.522", "Al 4.171 -0.817 -2.228", "Al -1.448 0.794 -4.530", "Al -0.037 -1.650 -4.530", "Al 2.772 -3.278 -2.244", "Al -1.453 4.040 -2.244", "Al 4.196 2.423 0.088", "Al 2.237 -3.576 2.414"], "at_the_reference": ["Fe 0.000 0.000 0.000", "Al 0.003 -1.587 2.236", "Al -1.373 0.797 2.236", "Al 1.379 0.796 2.238", "Al 1.378 -0.793 -2.243", "Al -1.374 -0.792 -2.246", "Al 0.002 1.590 -2.243", "Al -2.753 0.003 -0.003", "Al -1.375 -2.386 -0.003", "Al 2.758 0.002 -0.002", "Al 1.381 2.389 -0.002", "Al 1.383 -2.388 -0.003", "Al -1.376 2.392 -0.002", "Al -2.850 -1.645 2.300", "Al 2.855 -1.646 2.301", "Al 0.002 3.296 2.302", "Al 0.003 -3.292 -2.310", "Al -2.849 1.649 -2.309", "Al 2.854 1.649 -2.308", "Al -1.409 -0.813 4.574", "Al 1.413 -0.814 4.575", "Al 0.002 1.631 4.576", "Al -4.210 0.803 2.288", "Al 1.414 -4.046 2.289", "Al 1.413 0.817 -4.578", "Al 0.003 -1.627 -4.580", "Al -1.408 0.818 -4.579", "Al -2.797 -3.246 -2.295", "Al -2.798 3.249 2.289", "Al 2.802 3.250 2.288"]}, "notes_on_the_results": {"doubts": ["The two farthest sites differ by 0.020 eV, or 40% of the largest energy near the fault, so the reference is that uncertain.", "In PBEsol the largest moments at the main sites are 1.2, 1.41, 1.32 and 1.07 μB, unlike r²SCAN's, so its energies are of another magnetic state."]}, "run_times": ["r²SCAN relaxation of the perfect crystal, in the DFT code (1 atoms): 9 s on 8 vCPUs (AMD EPYC).", "r²SCAN single points of the perfect crystal, in the DFT code (10 atoms): 59 s on 8 vCPUs (AMD EPYC).", "r²SCAN relaxations and single points along a slip, in the DFT code, 2 runs (10 atoms): 62 to 598 s each on 16 vCPUs (AMD EPYC).", "a search of a guest's sites and forms on the learned potential PET-MAD (120 atoms): 36 s on 16 vCPUs (Intel Xeon).", "r²SCAN runs of the wide cell without a guest, in the DFT code, 2 runs (120 atoms): 200 to 308 s each on 16 vCPUs (AMD EPYC, AMD EPYC 9755).", "r²SCAN relaxation and single point of a guest at one site, in the DFT code, 5 runs (120 atoms): 82 to 99 s each on one H100.", "PBEsol search for the perfect crystal's volume, in the DFT code (1 atoms): 4 s on 8 vCPUs (AMD EPYC).", "PBEsol single points on r²SCAN's structures, in the DFT code, 4 runs (120 atoms): 32 to 36 s each on one H100.", "RPBE search for the perfect crystal's volume, in the DFT code (1 atoms): 5 s on 8 vCPUs (AMD EPYC).", "RPBE single points on r²SCAN's structures, in the DFT code, 4 runs (120 atoms): 32 to 35 s each on one H100."]}